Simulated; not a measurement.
{"formula": "Al2(SeO3)3", "space_group": "P6_3/m", "property": "phonon spectrum", "method": {"name": "harmonic phonons by finite displacements in r²SCAN", "program": "The DFT code for the forces and phonopy 4.13 for the interpolation, with our own scripts for the force constants and sums", "known_error": "In our tests of r²SCAN on insulators without moments, the highest optical frequency at Γ, without any longitudinal shift, was typically 1.3% from the measured one (91 crystals) and the entropy at 298 K 1.2% (62), with nine in ten within about 6 and 4%, but one soft polar mode was 30% too low."}, "notes": ["The force constants are from frozen waves at 4 distinct wavevectors, on a superlattice that is at least 14 Å across.", "The LO–TO splitting is from Born charges and ε∞ found by perturbation theory with r²SCAN.", "The optical frequencies at Γ are without the shift of the longitudinal modes.", "The sums over the modes are given whether or not the crystal survives to each temperature, and leave out anharmonicity and thermal expansion.", "An instability between the calculated wavevectors could be missed, as could a weak one to a uniform strain.", "The Debye temperature is that of a Debye spectrum with the same mean frequency, and can lie far from the usual one, which rests on the sound waves.", "The dispersion's lines are in the reciprocal axes of the conventional cell, and run from Γ up to the wave that doubles the primitive cell. A point with * is interpolated, which is least sure for the lowest branches, and can make a real mode imaginary. At ζ = 0 the longitudinal modes have their shift for that direction.", "The remaining notes are on the crystal's structure and ground state.", "The gap in r²SCAN is typically 20 to 30% too narrow, by our tests."], "values": {"has_imaginary_modes": false, "highest_frequency_cm-1": 995, "optical_frequencies_at_gamma_cm-1": [98, 115, 115, 130, 130, 130, 130, 132, 139, 139, 158, 158, 161, 172, 172, 179, 196, 207, 207, 220, 244, 244, 245, 247, 274, 274, 283, 283, 290, 290, 291, 295, 304, 344, 344, 352, 352, 375, 391, 394, 398, 425, 425, 430, 430, 431, 437, 437, 441, 441, 462, 476, 476, 489, 489, 490, 490, 491, 513, 516, 521, 521, 548, 647, 647, 690, 690, 756, 798, 822, 822, 832, 832, 885, 918, 918, 922, 928, 928, 939, 987], "highest_longitudinal_frequency_at_gamma_cm-1": 995, "frequencies_at_zone_boundary_cm-1": {"M": [35, 58, 71, 82, 97, 106, 106, 117, 134, 141, 141, 144, 146, 147, 154, 157, 170, 171, 179, 196, 197, 206, 216, 218, 255, 258, 268, 270, 273, 285, 286, 288, 295, 297, 309, 312, 344, 347, 356, 360, 375, 378, 383, 383, 417, 420, 427, 431, 433, 441, 444, 448, 465, 475, 476, 476, 477, 481, 490, 506, 510, 512, 523, 530, 546, 566, 646, 659, 680, 705, 784, 791, 819, 821, 833, 837, 897, 908, 922, 923, 937, 944, 967, 974], "A": [71, 71, 71, 71, 131, 131, 131, 131, 139, 139, 139, 139, 146, 146, 149, 149, 173, 173, 186, 186, 199, 199, 199, 199, 266, 266, 266, 266, 276, 276, 287, 287, 287, 287, 335, 335, 347, 347, 347, 347, 376, 376, 404, 404, 424, 424, 424, 424, 442, 442, 442, 442, 446, 446, 478, 478, 478, 478, 509, 509, 509, 509, 518, 518, 559, 559, 660, 660, 660, 660, 779, 779, 829, 829, 829, 829, 924, 924, 924, 924, 930, 930, 991, 991], "L": [81, 81, 87, 87, 115, 115, 116, 116, 135, 135, 140, 140, 150, 150, 157, 157, 176, 176, 184, 184, 195, 195, 203, 203, 253, 253, 266, 266, 280, 280, 285, 285, 292, 292, 325, 325, 349, 349, 360, 360, 370, 370, 383, 383, 417, 417, 424, 424, 441, 441, 448, 448, 457, 457, 473, 473, 481, 481, 502, 502, 516, 516, 524, 524, 563, 563, 662, 662, 679, 679, 764, 764, 829, 829, 834, 834, 906, 906, 934, 934, 945, 945, 967, 967]}, "dispersion_cm-1": {"(ζ, 0, 0)": {"ζ = 0": [0, 0, 0, 98, 115, 115, 129, 129, 130, 130, 132, 139, 139, 158, 158, 161, 172, 172, 179, 196, 207, 210, 220, 244, 244, 245, 247, 274, 274, 283, 290, 290, 291, 295, 304, 312, 344, 352, 352, 356, 375, 391, 394, 398, 425, 426, 430, 430, 431, 437, 437, 441, 441, 462, 476, 476, 489, 489, 490, 491, 513, 516, 521, 521, 548, 560, 647, 647, 690, 741, 756, 798, 822, 822, 832, 832, 885, 918, 922, 928, 928, 939, 967, 987], "ζ = 1/4*": [22, 35, 43, 93, 110, 110, 114, 123, 130, 135, 139, 140, 146, 154, 157, 160, 170, 172, 176, 195, 202, 206, 218, 229, 248, 252, 259, 274, 280, 280, 285, 288, 291, 304, 307, 308, 345, 348, 353, 357, 376, 386, 388, 391, 418, 422, 428, 430, 431, 441, 443, 445, 453, 470, 475, 477, 480, 485, 489, 500, 512, 515, 519, 533, 544, 563, 646, 651, 689, 717, 774, 795, 820, 822, 832, 834, 889, 916, 919, 927, 932, 941, 967, 982], "ζ = 1/2": [35, 58, 71, 82, 97, 106, 106, 117, 134, 141, 141, 144, 146, 147, 154, 157, 170, 171, 179, 196, 197, 206, 216, 218, 255, 258, 268, 270, 273, 285, 286, 288, 295, 297, 309, 312, 344, 347, 356, 360, 375, 378, 383, 383, 417, 420, 427, 431, 433, 441, 444, 448, 465, 475, 476, 476, 477, 481, 490, 506, 510, 512, 523, 530, 546, 566, 646, 659, 680, 705, 784, 791, 819, 821, 833, 837, 897, 908, 922, 923, 937, 944, 967, 974]}, "(ζ, ζ, 0)": {"ζ = 0": [0, 0, 0, 98, 115, 115, 129, 129, 130, 130, 132, 139, 139, 158, 158, 161, 172, 172, 179, 196, 207, 210, 220, 244, 244, 245, 247, 274, 274, 283, 290, 290, 291, 295, 304, 312, 344, 352, 352, 356, 375, 391, 394, 398, 425, 426, 430, 430, 431, 437, 437, 441, 441, 462, 476, 476, 489, 489, 490, 491, 513, 516, 521, 521, 548, 560, 647, 647, 690, 741, 756, 798, 822, 822, 832, 832, 885, 918, 922, 928, 928, 939, 967, 987], "ζ = 1/3*": [26, 71, 71, 82, 82, 98, 122, 122, 126, 141, 143, 145, 145, 150, 150, 151, 174, 174, 177, 193, 206, 206, 209, 209, 260, 269, 269, 269, 269, 279, 282, 291, 296, 296, 312, 312, 342, 354, 354, 355, 380, 380, 381, 381, 408, 424, 427, 427, 438, 438, 443, 464, 464, 468, 475, 475, 478, 479, 489, 509, 509, 516, 516, 545, 545, 559, 642, 668, 668, 706, 788, 788, 817, 826, 826, 840, 902, 902, 923, 923, 934, 950, 969, 969], "ζ = 1/2": [35, 58, 71, 82, 97, 106, 106, 117, 134, 141, 141, 144, 146, 147, 154, 157, 170, 171, 179, 196, 197, 206, 216, 218, 255, 258, 268, 270, 273, 285, 286, 288, 295, 297, 309, 312, 344, 347, 356, 360, 375, 378, 383, 383, 417, 420, 427, 431, 433, 441, 444, 448, 465, 475, 476, 476, 477, 481, 490, 506, 510, 512, 523, 530, 546, 566, 646, 659, 680, 705, 784, 791, 819, 821, 833, 837, 897, 908, 922, 923, 937, 944, 967, 974]}, "(0, 0, ζ)": {"ζ = 0": [0, 0, 0, 98, 115, 115, 129, 129, 130, 130, 132, 139, 139, 158, 158, 161, 172, 172, 179, 196, 207, 207, 220, 244, 244, 245, 252, 274, 274, 283, 283, 290, 290, 291, 295, 344, 344, 345, 352, 352, 376, 391, 394, 398, 425, 425, 430, 430, 431, 437, 437, 441, 441, 462, 476, 476, 489, 489, 490, 490, 513, 516, 521, 521, 548, 583, 647, 647, 690, 690, 756, 798, 822, 822, 832, 832, 918, 918, 922, 928, 928, 939, 987, 995], "ζ = 1/4*": [34, 34, 79, 103, 103, 123, 128, 128, 133, 133, 134, 134, 137, 150, 150, 157, 180, 186, 186, 191, 203, 204, 204, 216, 254, 254, 268, 272, 272, 280, 284, 284, 290, 290, 314, 346, 346, 346, 350, 350, 372, 384, 399, 404, 422, 422, 429, 429, 435, 439, 439, 442, 442, 458, 475, 475, 485, 485, 498, 498, 515, 518, 518, 518, 549, 575, 649, 649, 679, 679, 763, 792, 825, 825, 831, 831, 920, 920, 924, 927, 927, 936, 988, 994], "ζ = 1/2": [71, 71, 71, 71, 131, 131, 131, 131, 139, 139, 139, 139, 146, 146, 149, 149, 173, 173, 186, 186, 199, 199, 199, 199, 266, 266, 266, 266, 276, 276, 287, 287, 287, 287, 335, 335, 347, 347, 347, 347, 376, 376, 404, 404, 424, 424, 424, 424, 442, 442, 442, 442, 446, 446, 478, 478, 478, 478, 509, 509, 509, 509, 518, 518, 559, 559, 660, 660, 660, 660, 779, 779, 829, 829, 829, 829, 924, 924, 924, 924, 930, 930, 991, 991]}}, "density_of_states": {"bin_width_cm-1": 50, "percent_of_modes": [1, 4, 12, 9, 3, 12, 4, 7, 9, 9, 6, 2, 1, 4, 0, 2, 5, 0, 7, 2]}, "mean_frequency_cm-1": 420, "mean_frequency_by_element_cm-1": {"Al": 407, "Se": 276, "O": 471}, "debye_temperature_of_the_mean_frequency_K": 806, "widest_gap_cm-1": 59, "branch_groups": [{"branches": 66, "range_cm-1": [0, 583], "kinetic_energy_percent": {"O": 58, "Se": 24, "Al": 18}}, {"branches": 4, "range_cm-1": [642, 741], "kinetic_energy_percent": {"O": 84, "Se": 13}}, {"branches": 2, "range_cm-1": [756, 798], "kinetic_energy_percent": {"O": 90}}, {"branches": 4, "range_cm-1": [817, 840], "kinetic_energy_percent": {"O": 86, "Se": 14}}, {"branches": 6, "range_cm-1": [885, 950], "kinetic_energy_percent": {"O": 89}}, {"branches": 2, "range_cm-1": [963, 995], "kinetic_energy_percent": {"O": 87}}], "zero_point_energy_meV_per_atom": 78.1, "vibrational_free_energy_meV_per_atom": {"50 K": 78, "100 K": 77, "200 K": 69, "298 K": 54, "600 K": -24, "1000 K": -182}, "vibrational_entropy_J_per_K_mol_atoms": {"50 K": 1.1, "100 K": 4.1, "200 K": 11.1, "298 K": 17.4, "600 K": 31.6, "1000 K": 43.5}, "isochoric_heat_capacity_J_per_K_mol_atoms": {"50 K": 2.4, "100 K": 6.8, "200 K": 13.6, "298 K": 17.6, "600 K": 22.4, "1000 K": 24.0}, "isochoric_specific_heat_at_298_K_J_per_g_K": 0.568, "mean_on_site_force_constant_N_per_m": {"Al": 301, "Se": 594, "O": 276}, "rms_displacement_along_one_axis_at_298_K_Å": {"Al": 0.088, "Se": 0.082, "O": 0.103}, "rms_displacement_along_one_axis_at_0_K_Å": {"Al": 0.047, "Se": 0.037, "O": 0.059}, "rms_displacement_by_axis_at_298_K_Å": {"Al": {"c": 0.068, "perpendicular to c": 0.096}, "Se": {"c": 0.073, "perpendicular to c": 0.086}, "O": {"c": 0.09, "perpendicular to c": 0.109}}}, "structure": {"cell": {"a": 7.749, "c": 7.12}, "sites": [["Al", "4f", "1/3", "2/3", 0.0562], ["Se", "6h", 0.3119, 0.0389, 0.25], ["O", "6h", 0.1264, 0.5302, 0.25], ["O", "12i", 0.1836, 0.755, 0.5646]], "relaxed_in": "r²SCAN", "starting_structure": "a guess, made by putting other elements into another crystal's structure, and relaxing or resizing it with learned potentials"}, "ground_state": {"method": "r²SCAN", "program": "dft", "energy_above_hull_meV_per_atom": 0, "magnetic_order": "none"}, "notes_on_the_results": {"notes": ["The zone's boundary is listed only where a wave doubles the cell. The softest mode there has 53% of its kinetic energy on Se, 34% on O and 14% on Al, and moves the atoms mostly perpendicular to c."]}, "run_times": {"this_property": ["r²SCAN single point (28 atoms, 48 k-points): 21 s on 4 vCPUs (AMD EPYC).", "r²SCAN single point, 69 runs: from 14 s (28 atoms, 48 k-points) to 50 s (56 atoms, 24 k-points) on 16 vCPUs, summing to 32 min.", "r²SCAN DFPT permittivity and Born charges with their ground state (28 atoms, 36 k-points, further k-points of its own for the field's response): 18 s on 16 vCPUs (AMD EPYC).", "phonopy, phonon spectrum and thermal properties from given force constants (28 atoms): 17 s on 4 vCPUs (Intel Xeon).", "phonopy, phonon density of states from given force constants (28 atoms): 6 s on 4 vCPUs (Intel Xeon).", "phonopy, phonon dispersion from given force constants (28 atoms): 2 s on 4 vCPUs (Intel Xeon).", "Together these used 8.6 vCPU-hours."]}}